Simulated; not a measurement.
{"material": "Cmc2₁ Rb₂Se₃(110) on Amm2 La₄O₄Se₃(100)", "family": "junctions of semiconductors and insulators", "design": {"substrate": "La4O4Se3", "film": "Rb2Se3", "fit": 1}, "method": "One abrupt interface between two stoichiometric slabs in vacuum, at 0 K, with the film strained to the substrate. Indices are on the axes of each space group's standard setting. Each crystal was relaxed beforehand in r²SCAN+rVV10 in VASP. The learned potential PET-MAD ranked its faces and endings, and with D3 chose the arrangement, and but for magnetic metals and some other magnets set the film's thinning and inner displacements and each slab's far face, which DFT holds as they are. r²SCAN+rVV10 in our DFT code (PAW, 480 eV, dipole correction) relaxed up to 6 Å on each side of the interface, and the same atoms of each slab alone, for up to three pairs of endings. The values are those of the pair with the highest work of separation less the cost of its two cuts, which is the potential's less what the bare slabs gain in DFT. Band edges are those of the unstrained bulk crystals in HSE06, plus any spin–orbit shift from r²SCAN in VASP, lined up by the atoms' potentials in each slab's middle, and followed to the interface along any field there.", "check_against_measurements": {"summary": "The valence offsets were compared with published measurements on 103 pairs, whatever face was measured, and the conduction offsets on 40, many of them derived from measured gaps. They were 0.91 and 0.93 eV off (root mean square). Half of the valence offsets were within 0.38 eV, but 19 missed by over 1 eV, and the worst by 3.9 eV. Sorted afterwards, those with a face that is said to be made neutral by a partly filled plane, or with a warning of a field, did no better than predicting no change, and those with a gap of over 6 eV were about 1.2 eV off. The work and the dipole are unchecked. About a fifth of the library was added after this comparison: most of its magnets, ordered alloys and semimetals, every crystal of over 24 atoms, and those with Pr, Nd or a noble gas.", "properties": {"valence offset": {"bar": "missed, with a mean error in a change of 0.92 eV, against a bar of 0.35 and 1.76 for predicting no change", "least_change_taken_as_resolved": "0.95 eV"}, "conduction offset": {"bar": "missed, with a mean error in a change of 0.70 eV, against a bar of 0.35 and 1.42 for predicting no change", "least_change_taken_as_resolved": "0.95 eV"}}}, "known_limit": "Our DFT code often warns that a k-mesh, which is shifted off Γ, lacks the crystal's symmetry. For 107 bulk crystals with that warning, the HSE06 gaps were within 0.1 eV of VASP's. Its effect on the slabs is untested.", "warnings": ["Nothing tests how far the two crystals would react in time, or whether this interface could be grown. Other faces, endings or oxygen contents can give very different values."], "caution": "Some of these results are doubtful; see the notes after them.", "substrate": {"formula": "La4O4Se3", "space_group": "Amm2", "lattice_lengths_A": [8.534, 4.092, 13.157], "face": "(100)", "cells_in_the_ending": 2, "outer_planes_before_relaxing": "LaOSe, La₂O₂ at 2.0 Å", "on_the_relaxed_bare_face": "each element's outermost atom lies at a depth of 0.0 Å for Se, 0.2 Å for O and 0.3 Å for La", "hse06_gap_eV": 2.23, "r2scan_rvv10_gap_without_spin_orbit_coupling_eV": 1.81, "spin_orbit_coupling_included": true, "bare_ionisation_energy_eV": 4.94, "bare_electron_affinity_eV": 2.71}, "film": {"formula": "Rb2Se3", "space_group": "Cmc2_1", "lattice_lengths_A": [7.808, 10.818, 7.88], "face": "(110)", "cells_in_the_ending": 1, "outer_planes_before_relaxing": "RbSe, Se at 1.3 Å, RbSe at 2.1 Å", "on_the_relaxed_bare_face": "each element's outermost atom lies at a depth of 0.0 Å for Se and 0.2 Å for Rb", "note": "The lattice lengths are the unstrained crystal's, and the bare levels the strained film's.", "hse06_gap_eV": 1.54, "r2scan_rvv10_gap_without_spin_orbit_coupling_eV": 0.94, "spin_orbit_coupling_included": true, "bare_ionisation_energy_eV": 4.47, "bare_electron_affinity_eV": 2.92}, "fit": "2 cells of Rb₂Se₃(110) on 4 of La₄O₄Se₃(100), with [001] along [010], in 107.7 Å² and 212 atoms; the film is strained by +3.9% and −1.4% in the plane and −0.5% along its normal", "values": {"valence_offset_eV": 0.29, "conduction_offset_eV": -0.4, "work_of_separation_J_per_m2": 0.32, "shortest_distance_across_A": 2.62, "interface_dipole_eV": -0.18, "alignment": "straddling (type I), with the lower conduction edge in Rb₂Se₃ and the higher valence edge in Rb₂Se₃"}, "standard_errors": {}, "definitions": {"valence_offset_eV": "The film's valence edge less the substrate's.", "conduction_offset_eV": "The film's conduction edge less the substrate's.", "work_of_separation_J_per_m2": "The energy to part the interface into two relaxed slabs, with the film still strained.", "shortest_distance_across_A": "The shortest distance between an atom of the substrate and one of the film.", "interface_dipole_eV": "How far joining raises the film's levels against the substrate's, from where a common vacuum level puts them."}, "search": ["the learned potential PET-MAD, with D3's dispersion, relaxed 32 placings, and has a work of separation of 0.40 J/m² for this one", "La₄O₄Se₃(100) is made neutral by a partly filled outer plane, and ends, before relaxing and in 2 cells of its face, in LaOSe, La₂O₂ at 2.0 Å", "Rb₂Se₃ ends, before relaxing and in one cell of its face, in RbSe, Se at 1.3 Å, RbSe at 2.1 Å"], "other_endings": [], "bonding": "shortest distance across 2.62 Å (Se–O, the film's atom first); contacts within 1.17 times their covalent radii and 0.7 Å of both atoms' shortest: Rb–O 1.9 per nm² at 2.86–3.25 Å, Se–La 4.6 per nm² at 3.09–3.72 Å, Rb–Se 4.6 per nm² at 3.21–3.96 Å", "structure": {"cell_A": [[8.184, 0.0, 0.0], [0.0, 13.157, 0.0], [0.0, 0.0, 64.0]], "symbols": "La Se O La La O O Se Se La O La O Se Se O O La La La O Se La O Se La La O O Se Se La O La O Se Se O O La La La O Se La O Se La La O O Se Se La O La O Se Se O O La La O La Se La Se O La La O O Se Se La O La O Se Se O O La La La O Se La O Se La La O O Se Se La O La O Se Se O O La La La O Se La O Se La La O O Se Se La O La O Se Se O O La La O La Se Rb Se Se Rb Se Se Rb Se Se Rb Rb Se Se Rb Se Se Rb Se Se Rb Rb Se Se Rb Se Se Rb Se Se Rb Rb Se Se Rb Se Se Rb Se Se Rb Rb Se Se Rb Se Se Rb Se Se Rb Rb Se Se Rb Se Se Rb Se Se Rb Rb Se Se Rb Se Se Rb Se Se Rb Rb Se Se Rb Se Se Rb Se Se Rb", "substrate_atoms": 132, "positions_from_the_learned_potential_A": [[2.04, 6.56, 7.01], [0.0, 4.23, 6.73], [8.18, 7.72, 6.96], [2.04, 2.47, 8.63], [8.18, 9.02, 8.89], [4.09, 1.4, 8.82], [2.05, 7.85, 8.94], [4.09, 4.76, 9.53], [2.05, 11.38, 9.64], [8.18, 0.33, 10.85], [2.05, 1.6, 10.92], [2.05, 6.71, 11.03], [4.09, 8.06, 11.01], [4.09, 4.71, 12.17], [2.05, 11.29, 12.17], [4.09, 1.18, 13.11], [2.05, 7.76, 13.11], [2.05, 2.44, 13.17], [0.0, 9.02, 13.17], [2.05, 6.58, 15.19], [2.05, 1.14, 15.19], [-0.0, 4.08, 15.19], [-0.0, 13.16, 15.19], [-0.0, 7.72, 15.19], [2.05, 10.66, 15.19], [2.05, 2.44, 17.21], [0.0, 9.02, 17.21], [4.09, 1.18, 17.27], [2.05, 7.76, 17.27], [4.09, 4.71, 18.21], [2.05, 11.29, 18.21], [-0.0, 0.24, 19.46], [2.05, 1.53, 19.46], [2.05, 6.82, 19.46], [4.09, 8.11, 19.46], [4.09, 4.71, 20.7], [2.05, 11.29, 20.7], [4.09, 1.18, 21.64], [2.05, 7.76, 21.64], [2.05, 2.44, 21.71], [0.0, 9.02, 21.71], [2.05, 6.58, 23.72], [2.05, 1.14, 23.72], [-0.0, 4.08, 23.72], [-0.0, 13.16, 23.72], [-0.0, 7.72, 23.72], [2.05, 10.66, 23.72], [2.05, 2.44, 25.74], [0.0, 9.02, 25.74], [4.09, 1.18, 25.8], [2.05, 7.76, 25.8], [4.09, 4.66, 26.51], [2.05, 11.26, 26.78], [0.01, 0.17, 27.9], [2.05, 1.48, 27.91], [2.04, 6.85, 28.03], [4.1, 8.14, 27.92], [4.09, 4.7, 29.12], [1.99, 11.31, 29.35], [4.14, 1.28, 29.97], [2.14, 7.94, 30.02], [2.04, 2.43, 30.12], [0.0, 8.88, 30.34], [2.12, 0.9, 31.76], [8.16, 0.01, 31.99], [1.9, 10.7, 32.22], [6.13, 6.56, 7.01], [4.1, 4.23, 6.73], [4.09, 7.72, 6.96], [6.14, 2.47, 8.63], [4.09, 9.02, 8.89], [0.0, 1.4, 8.82], [6.14, 7.85, 8.94], [8.18, 4.76, 9.53], [6.14, 11.38, 9.64], [4.09, 0.33, 10.85], [6.14, 1.6, 10.92], [6.14, 6.71, 11.03], [8.18, 8.06, 11.01], [8.18, 4.71, 12.17], [6.14, 11.29, 12.17], [8.18, 1.18, 13.11], [6.14, 7.76, 13.11], [6.14, 2.44, 13.17], [4.09, 9.02, 13.17], [6.14, 6.58, 15.19], [6.14, 1.14, 15.19], [4.09, 4.08, 15.19], [4.09, 13.16, 15.19], [4.09, 7.72, 15.19], [6.14, 10.66, 15.19], [6.14, 2.44, 17.21], [4.09, 9.02, 17.21], [8.18, 1.18, 17.27], [6.14, 7.76, 17.27], [8.18, 4.71, 18.21], [6.14, 11.29, 18.21], [4.09, 0.24, 19.46], [6.14, 1.53, 19.46], [6.14, 6.82, 19.46], [8.18, 8.11, 19.46], [8.18, 4.71, 20.7], [6.14, 11.29, 20.7], [8.18, 1.18, 21.64], [6.14, 7.76, 21.64], [6.14, 2.44, 21.71], [4.09, 9.02, 21.71], [6.14, 6.58, 23.72], [6.14, 1.14, 23.72], [4.09, 4.08, 23.72], [4.09, 13.16, 23.72], [4.09, 7.72, 23.72], [6.14, 10.66, 23.72], [6.14, 2.44, 25.74], [4.09, 9.02, 25.74], [8.18, 1.18, 25.8], [6.14, 7.76, 25.8], [8.17, 4.56, 27.08], [6.14, 11.28, 26.74], [4.09, 0.18, 27.92], [6.14, 1.48, 27.91], [6.13, 6.85, 28.03], [8.17, 8.11, 27.99], [8.18, 4.89, 29.54], [6.17, 11.29, 29.3], [8.16, 1.25, 29.99], [6.02, 7.86, 30.09], [6.16, 2.41, 30.09], [4.07, 9.14, 30.11], [6.08, 1.08, 31.99], [4.12, 13.02, 31.92], [6.1, 10.68, 32.17], [3.6, 0.52, 57.09], [4.46, 3.8, 57.27], [5.99, 5.04, 55.94], [1.63, 4.08, 55.17], [0.67, 0.74, 55.13], [4.74, 5.66, 54.01], [5.82, 2.31, 54.02], [2.04, 1.3, 53.26], [0.67, 2.85, 52.04], [7.54, 12.69, 51.92], [3.45, 4.76, 50.94], [4.75, 1.45, 50.83], [6.16, 2.97, 49.64], [1.7, 1.95, 48.9], [0.64, 5.17, 48.77], [4.77, 3.63, 47.81], [5.79, 0.28, 47.66], [2.04, 12.39, 46.95], [0.67, 0.78, 45.74], [7.54, 4.04, 45.62], [3.45, 2.69, 44.65], [4.75, 12.53, 44.53], [6.16, 0.9, 43.34], [1.7, 13.03, 42.61], [0.64, 3.1, 42.47], [4.77, 1.56, 41.51], [5.79, 4.78, 41.37], [2.04, 3.74, 40.65], [0.67, 5.29, 39.45], [7.54, 1.96, 39.33], [3.45, 0.62, 38.35], [4.75, 3.88, 38.23], [6.2, 5.42, 37.12], [1.74, 4.46, 36.21], [0.39, 1.43, 36.38], [4.17, 12.93, 35.24], [5.84, 2.77, 34.86], [1.44, 1.5, 34.27], [0.55, 3.39, 33.02], [6.85, 8.84, 34.68], [3.6, 7.1, 57.09], [4.46, 10.38, 57.27], [5.99, 11.61, 55.94], [1.63, 10.66, 55.17], [0.67, 7.32, 55.13], [4.74, 12.24, 54.01], [5.82, 8.89, 54.02], [2.04, 7.88, 53.26], [0.67, 9.43, 52.04], [7.54, 6.11, 51.92], [3.45, 11.34, 50.94], [4.75, 8.02, 50.83], [6.16, 9.55, 49.64], [1.7, 8.52, 48.9], [0.64, 11.75, 48.77], [4.77, 10.21, 47.81], [5.79, 6.85, 47.66], [2.04, 5.81, 46.95], [0.67, 7.36, 45.74], [7.54, 10.62, 45.62], [3.45, 9.27, 44.65], [4.75, 5.95, 44.53], [6.16, 7.48, 43.34], [1.7, 6.45, 42.61], [0.64, 9.68, 42.47], [4.77, 8.14, 41.51], [5.79, 11.36, 41.37], [2.04, 10.32, 40.65], [0.67, 11.86, 39.45], [7.54, 8.54, 39.33], [3.45, 7.2, 38.35], [4.75, 10.46, 38.23], [5.85, 11.89, 36.65], [1.12, 11.4, 36.12], [1.22, 7.84, 36.08], [4.79, 6.18, 35.34], [3.72, 9.64, 34.73], [1.76, 6.94, 33.92], [8.1, 6.64, 32.49], [4.81, 6.02, 32.04]], "relaxed_positions_A": [[2.04, 6.56, 7.01], [0.0, 4.23, 6.73], [8.18, 7.72, 6.96], [2.04, 2.47, 8.63], [8.18, 9.02, 8.89], [4.09, 1.4, 8.82], [2.05, 7.85, 8.94], [4.09, 4.76, 9.53], [2.05, 11.38, 9.64], [8.18, 0.33, 10.85], [2.05, 1.6, 10.92], [2.05, 6.71, 11.03], [4.09, 8.06, 11.01], [4.09, 4.71, 12.17], [2.05, 11.29, 12.17], [4.09, 1.18, 13.11], [2.05, 7.76, 13.11], [2.05, 2.44, 13.17], [0.0, 9.02, 13.17], [2.05, 6.58, 15.19], [2.05, 1.14, 15.19], [0.0, 4.08, 15.19], [0.0, 13.16, 15.19], [0.0, 7.72, 15.19], [2.05, 10.66, 15.19], [2.05, 2.44, 17.21], [0.0, 9.02, 17.21], [4.09, 1.18, 17.27], [2.05, 7.76, 17.27], [4.09, 4.71, 18.21], [2.05, 11.29, 18.21], [0.0, 0.24, 19.46], [2.05, 1.53, 19.46], [2.05, 6.82, 19.46], [4.09, 8.11, 19.46], [4.09, 4.71, 20.7], [2.05, 11.29, 20.7], [4.09, 1.18, 21.64], [2.05, 7.76, 21.64], [2.05, 2.44, 21.71], [0.0, 9.02, 21.71], [2.05, 6.58, 23.72], [2.05, 1.14, 23.72], [0.0, 4.08, 23.72], [0.0, 13.16, 23.72], [0.0, 7.72, 23.72], [2.05, 10.66, 23.72], [2.05, 2.44, 25.74], [0.0, 9.02, 25.74], [4.09, 1.18, 25.8], [2.05, 7.76, 25.8], [4.09, 4.68, 26.65], [2.05, 11.27, 26.81], [0.0, 0.18, 27.91], [2.04, 1.5, 27.93], [2.04, 6.87, 28.05], [4.1, 8.17, 27.94], [4.08, 4.71, 29.18], [1.98, 11.33, 29.35], [4.12, 1.28, 30.03], [2.13, 7.96, 30.04], [2.01, 2.4, 30.16], [0.0, 8.9, 30.36], [2.1, 0.87, 31.82], [8.14, -0.05, 32.0], [1.89, 10.66, 32.3], [6.13, 6.56, 7.01], [4.1, 4.23, 6.73], [4.09, 7.72, 6.96], [6.14, 2.47, 8.63], [4.09, 9.02, 8.89], [0.0, 1.4, 8.82], [6.14, 7.85, 8.94], [8.18, 4.76, 9.53], [6.14, 11.38, 9.64], [4.09, 0.33, 10.85], [6.14, 1.6, 10.92], [6.14, 6.71, 11.03], [8.18, 8.06, 11.01], [8.18, 4.71, 12.17], [6.14, 11.29, 12.17], [8.18, 1.18, 13.11], [6.14, 7.76, 13.11], [6.14, 2.44, 13.17], [4.09, 9.02, 13.17], [6.14, 6.58, 15.19], [6.14, 1.14, 15.19], [4.09, 4.08, 15.19], [4.09, 13.16, 15.19], [4.09, 7.72, 15.19], [6.14, 10.66, 15.19], [6.14, 2.44, 17.21], [4.09, 9.02, 17.21], [8.18, 1.18, 17.27], [6.14, 7.76, 17.27], [8.18, 4.71, 18.21], [6.14, 11.29, 18.21], [4.09, 0.24, 19.46], [6.14, 1.53, 19.46], [6.14, 6.82, 19.46], [8.18, 8.11, 19.46], [8.18, 4.71, 20.7], [6.14, 11.29, 20.7], [8.18, 1.18, 21.64], [6.14, 7.76, 21.64], [6.14, 2.44, 21.71], [4.09, 9.02, 21.71], [6.14, 6.58, 23.72], [6.14, 1.14, 23.72], [4.09, 4.08, 23.72], [4.09, 13.16, 23.72], [4.09, 7.72, 23.72], [6.14, 10.66, 23.72], [6.14, 2.44, 25.74], [4.09, 9.02, 25.74], [8.18, 1.18, 25.8], [6.14, 7.76, 25.8], [8.17, 4.61, 27.01], [6.14, 11.29, 26.75], [4.08, 0.21, 27.94], [6.14, 1.5, 27.93], [6.13, 6.88, 28.05], [8.17, 8.13, 28.01], [8.18, 4.85, 29.47], [6.16, 11.3, 29.28], [8.15, 1.21, 30.03], [6.02, 7.87, 30.13], [6.16, 2.39, 30.13], [4.06, 9.14, 30.14], [6.08, 1.08, 32.06], [4.11, 13.01, 32.0], [6.06, 10.64, 32.2], [3.63, 0.53, 57.12], [4.5, 3.81, 57.3], [6.02, 5.04, 55.97], [1.67, 4.08, 55.2], [0.7, 0.74, 55.16], [4.77, 5.66, 54.04], [5.85, 2.32, 54.05], [2.08, 1.31, 53.29], [0.71, 2.86, 52.07], [7.57, 12.69, 51.95], [3.48, 4.76, 50.97], [4.79, 1.45, 50.86], [6.19, 2.97, 49.67], [1.73, 1.95, 48.93], [0.67, 5.18, 48.8], [4.81, 3.64, 47.84], [5.83, 0.28, 47.69], [2.08, 12.39, 46.98], [0.71, 0.78, 45.77], [7.57, 4.04, 45.65], [3.48, 2.69, 44.68], [4.79, 12.53, 44.56], [6.19, 0.9, 43.37], [1.73, 13.03, 42.64], [0.67, 3.11, 42.5], [4.81, 1.56, 41.54], [5.83, 4.79, 41.4], [2.08, 3.74, 40.68], [0.71, 5.29, 39.48], [7.57, 1.97, 39.35], [3.48, 0.62, 38.38], [4.79, 3.88, 38.26], [6.24, 5.4, 37.15], [1.8, 4.44, 36.27], [0.37, 1.45, 36.39], [4.18, 12.94, 35.3], [5.89, 2.77, 34.83], [1.4, 1.47, 34.27], [0.62, 3.46, 33.05], [6.9, 8.81, 34.7], [3.63, 7.11, 57.12], [4.5, 10.39, 57.3], [6.02, 11.62, 55.97], [1.67, 10.66, 55.2], [0.7, 7.32, 55.16], [4.77, 12.24, 54.04], [5.85, 8.9, 54.05], [2.08, 7.89, 53.29], [0.71, 9.43, 52.07], [7.57, 6.11, 51.95], [3.48, 11.34, 50.97], [4.79, 8.03, 50.86], [6.19, 9.55, 49.67], [1.73, 8.53, 48.93], [0.67, 11.76, 48.8], [4.81, 10.22, 47.84], [5.83, 6.86, 47.69], [2.08, 5.81, 46.98], [0.71, 7.36, 45.77], [7.57, 10.62, 45.65], [3.48, 9.27, 44.68], [4.79, 5.96, 44.56], [6.19, 7.48, 43.37], [1.73, 6.46, 42.64], [0.67, 9.68, 42.5], [4.81, 8.14, 41.54], [5.83, 11.36, 41.4], [2.08, 10.32, 40.68], [0.71, 11.87, 39.48], [7.57, 8.55, 39.35], [3.48, 7.2, 38.38], [4.79, 10.46, 38.26], [5.87, 11.94, 36.72], [1.13, 11.42, 36.11], [1.24, 7.84, 36.15], [4.83, 6.16, 35.38], [3.76, 9.63, 34.81], [1.84, 6.91, 34.02], [8.22, 6.64, 32.55], [4.93, 6.1, 32.09]], "largest_force_eV_per_A": 0.059}, "notes_on_the_results": {"warnings": ["La₄O₄Se₃'s bare levels, and so the dipole, are those of its partly filled plane, and may be far from a real surface's. So may the line-up, where the crystals hardly bond.", "The joined cell has rearranged, moving an atom of Rb in Rb₂Se₃ by 4.6 Å, and another search could end elsewhere."]}, "run_times": ["structure search with the learned potential PET-MAD and D3 (212 atoms): 331 s on 16 vCPUs (AMD EPYC).", "r²SCAN+rVV10 potentials and edges of a bulk crystal in our DFT code, 2 runs (10 to 11 atoms): 9 to 10 s each on 16 vCPUs (AMD EPYC).", "HSE06 band edges of a bulk crystal in our DFT code, 2 runs (10 to 11 atoms): 18 to 28 s each on 16 vCPUs (AMD EPYC).", "r²SCAN+rVV10 relaxation of a slab in our DFT code, 3 runs (80 to 212 atoms): 74 to 1,496 s each on 16 vCPUs (AMD EPYC, Intel Xeon).", "r²SCAN+rVV10 single point of a slab in our DFT code (212 atoms): 462 s on 60 vCPUs (Intel Xeon).", "r²SCAN+rVV10 single point of a slab in our DFT code, 2 runs (80 to 132 atoms): 108 to 214 s each on 16 vCPUs (Intel Xeon)."]}